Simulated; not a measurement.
{"formula": "Ag3TaSe2S2", "space_group": "Cmm2", "property": "effective masses", "method": {"name": "r²SCAN+rVV10 without spin–orbit coupling or phonons, as the bare bands' conductivity masses, averaged over each edge's carriers at 300 K", "program": "Our DFT code and BoltzTraP2 26.3.1", "known_error": "In our tests against HSE06 with spin–orbit coupling, r²SCAN's mean masses were 8% off for the electrons of 12 semiconductors and 13% off for the holes of nine, which were mostly too light."}, "notes": ["A carrier's mass is the harmonic mean over directions.", "The distance to the next band is the least at one k-point, among the states within 0.1 eV of the edge.", "Spin–orbit coupling on its heavy atoms can change the masses markedly.", "Coordinates of k are in the reciprocal axes of the conventional cell.", "The remaining notes are on the crystal's structure and ground state.", "r²SCAN+rVV10 puts Cu's and Ag's filled d levels too high, so such a compound's gap is typically 0.6 to 1.1 eV too narrow, and can close."], "values": {"electron_mass_mₑ": 0.72, "electron_masses_by_direction_mₑ": {"along b": 0.58, "along c": 0.8, "along a": 0.81}, "electron_density_of_states_mass_mₑ": 0.68, "effective_density_of_conduction_states_at_300_K_per_cm3": 1.4e+19, "conduction_bottom_at": "Γ", "distance_to_the_next_conduction_band_eV": 0.39, "hole_mass_mₑ": 0.85, "hole_masses_by_direction_mₑ": {"along c": 0.82, "along b": 0.86, "along a": 0.86}, "hole_density_of_states_mass_mₑ": 1.1, "effective_density_of_valence_states_at_300_K_per_cm3": 2.8e+19, "valence_top_at": "zone-boundary point k = (0, 1, 0.5)", "distance_to_the_next_valence_band_eV": 0.0}, "structure": {"cell": {"a": 8.367, "b": 8.825, "c": 6.077}, "sites": [["Ag", "2a", 0, 0, 0], ["Ag", "4c", 0.25, 0.25, 0.4994], ["Ta", "2a", 0, 0, 0.5006], ["Se", "4d", 0.2437, 0, 0.7333], ["S", "4e", 0, 0.2138, 0.2773]], "relaxed_in": "r²SCAN+rVV10", "starting_structure": "a guess, made by putting other elements into another crystal's structure, and relaxing or resizing it with learned potentials"}, "ground_state": {"method": "r²SCAN+rVV10", "program": "our DFT code", "energy_above_hull_meV_per_atom": 53, "magnetic_order": "none"}, "repeats": [{"of": "a calculation of effective masses", "report": ["Carrier masses, on the structure that our DFT code relaxed, by BoltzTraP2 on VASP's bands in r²SCAN+rVV10 without spin–orbit coupling, whose gap is 1.87 eV. They are averaged over the carriers in all of a band edge's valleys at 300 K, with one relaxation time. Below, k is in the reciprocal axes of the conventional cell.", "Electrons, whose edge lies at Γ: 0.57 mₑ along b, 0.78 along c and 0.79 along a, with a harmonic mean of 0.70. Their density-of-states mass, with all bands and valleys, is 0.66 mₑ. At the edge's own wavevector, the next band lies 0.51 eV higher. Among the states within 0.1 eV of the edge, that vertical distance falls to about 0.39 eV.", "Holes, whose edge lies at the zone-boundary point k = (0, 1, 0.5): 0.82 mₑ along c, 0.86 along a and 0.86 along b, with a harmonic mean of 0.85. Their density-of-states mass, with all bands and valleys, is 1.06 mₑ. At the edge's own wavevector, the next band lies 0.03 eV lower. Among the states within 0.1 eV of the edge, that vertical distance falls to zero.", "Each run chooses its own uniform k-mesh, which here has 240 points, so part of any difference from another run may be the mesh's."], "run_times": {"this_calculation": ["BoltzTraP2, band interpolation and Boltzmann transport (8 atoms, 5 bands, 592 irreducible k-points): 20 s on 4 vCPUs (AMD EPYC)."]}}], "run_times": {"this_property": ["Our DFT code, r²SCAN+rVV10 single point with band energies, 2 runs (8 atoms, 48 k-points): 11 s (bands at 53 k-points) and 16 s (bands at 48 k-points) on 4 vCPUs (AMD EPYC).", "Our DFT code, r²SCAN+rVV10 single point with band energies, 4 runs (8 atoms, 48 k-points): from 12 s (bands at 285 k-points) to 17 s (bands at 320 k-points) on 16 vCPUs (AMD EPYC), summing to 60 s.", "BoltzTraP2, band interpolation and Boltzmann transport (8 atoms, 5 bands, 596 irreducible k-points): 14 s on 4 vCPUs (AMD EPYC).", "Together these used 19 vCPU-minutes."]}}